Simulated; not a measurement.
{"material": "amorphous Si₆₈Al₂₂Sc₁₀ oxide", "family": "silicate, aluminate and oxynitride glasses", "design": {"Al": 22, "Mg": 0, "Sr": 0, "La": 0, "Y": 0, "Sc": 10, "Ta": 0, "Ti": 0, "nitrogen": 0}, "nominal_atomic_percent": {"Si": 23.94, "Al": 7.75, "Sc": 3.52, "O": 64.79}, "method": "One small cell of this glass, which a learned potential quenched from the melt. r²SCAN in the DFT code relaxed the atoms without spin, in a cell whose volume the potential had set, and HSE06 was run on the result. A gap lies between a cell's highest filled and lowest empty levels at Γ, so tail and defect states count. The formation energy is from the elements' crystals and O₂ and N₂ molecules, with no correction. The quench is many orders of magnitude faster than any real melt's, and the glass has no hydrogen or pores, so a deposited film may be denser or lighter. This composition may crystallise or unmix when it is really melted.", "check_against_measurements": "None of these values has been checked against measurements.", "atoms_in_the_cell": {"Al": 7, "O": 53, "Sc": 3, "Si": 19}, "shows_crystalline_order": false, "formation_energy_ev_per_atom": -3.009, "r2scan_gap_ev": 3.198, "hse06_gap_ev": 4.606, "relaxation": {"converged": true, "steps": 6, "energy_change_ev": -0.127, "largest_force_left_ev_per_angstrom": 0.034}, "structure_from_the_learned_potential": {"cubic_cell_side_angstrom": 10.534, "positions_angstrom": {"Al": [[3.408, 5.228, 0.334], [6.645, 2.894, 1.531], [0.344, 7.306, 5.485], [2.128, 9.551, 0.922], [6.959, 5.946, 2.362], [1.803, 0.062, 3.825], [10.148, 8.671, 2.486]], "O": [[4.415, 10.191, 7.646], [1.939, 2.435, 8.57], [1.761, 2.49, 5.944], [3.74, 4.118, 9.574], [8.14, 2.758, 8.79], [1.041, 0.056, 8.028], [6.015, 3.39, 0.024], [10.16, 3.642, 4.844], [0.194, 8.346, 6.934], [2.056, 0.485, 10.488], [1.899, 6.651, 5.224], [2.666, 4.676, 6.957], [4.397, 2.848, 3.754], [2.724, 8.518, 7.394], [5.612, 0.779, 4.644], [4.267, 6.861, 6.438], [1.279, 8.401, 10.454], [0.793, 1.476, 3.744], [4.487, 6.589, 0.152], [9.912, 6.006, 6.163], [6.419, 10.384, 9.436], [3.74, 4.642, 1.946], [10.033, 6.547, 9.859], [5.985, 4.234, 8.056], [1.15, 9.594, 2.491], [7.388, 6.8, 3.974], [6.11, 8.601, 0.512], [5.249, 8.865, 5.715], [5.87, 1.332, 2.145], [5.412, 8.053, 8.398], [1.957, 3.909, 3.745], [3.417, 0.447, 3.242], [9.761, 8.083, 4.26], [4.021, 5.29, 4.586], [5.087, 1.957, 8.536], [8.067, 1.876, 0.798], [1.63, 9.842, 5.406], [0.145, 3.913, 7.432], [1.776, 5.766, 0.279], [7.844, 6.176, 0.883], [6.829, 4.244, 2.587], [7.972, 8.285, 9.15], [7.459, 9.47, 4.554], [0.012, 7.125, 1.819], [10.291, 1.616, 9.82], [8.744, 9.537, 1.924], [6.745, 0.317, 6.894], [7.954, 7.7, 6.337], [8.187, 5.441, 8.77], [9.375, 4.056, 0.152], [8.168, 4.102, 6.531], [5.437, 7.079, 2.548], [3.666, 8.849, 1.423]], "Sc": [[5.398, 7.007, 4.647], [9.122, 7.333, 7.904], [7.298, 10.448, 1.148]], "Si": [[4.794, 7.763, 1.16], [9.024, 2.542, 10.154], [5.657, 0.537, 8.127], [1.692, 3.382, 7.303], [1.452, 9.445, 6.967], [1.015, 2.834, 4.522], [3.519, 4.15, 3.417], [6.296, 10.155, 5.487], [8.179, 8.007, 4.791], [6.474, 8.696, 9.418], [4.746, 1.309, 3.396], [7.573, 4.086, 8.03], [0.748, 6.967, 0.386], [5.127, 3.44, 9.234], [8.812, 5.548, 10.322], [1.239, 1.118, 9.266], [9.726, 4.405, 6.194], [3.091, 5.837, 5.91], [4.352, 8.549, 7.221]]}}, "structure_relaxed_by_dft": {"cubic_cell_side_angstrom": 10.534, "positions_angstrom": {"Al": [[3.399, 5.229, 0.313], [6.662, 2.895, 1.525], [0.342, 7.31, 5.498], [2.139, 9.558, 0.937], [6.995, 5.915, 2.37], [1.774, 0.097, 3.814], [10.133, 8.673, 2.487]], "O": [[4.37, 10.188, 7.626], [1.958, 2.427, 8.57], [1.738, 2.475, 5.937], [3.764, 4.13, 9.551], [8.17, 2.771, 8.799], [1.071, 0.051, 8.039], [6.037, 3.4, 0.023], [10.188, 3.695, 4.84], [0.198, 8.354, 6.945], [2.085, 0.491, 10.499], [1.891, 6.647, 5.223], [2.661, 4.66, 6.934], [4.43, 2.858, 3.734], [2.71, 8.481, 7.376], [5.578, 0.729, 4.606], [4.272, 6.834, 6.421], [1.295, 8.394, 10.488], [0.764, 1.508, 3.729], [4.467, 6.6, 0.141], [9.905, 6.026, 6.185], [6.386, 10.38, 9.409], [3.778, 4.646, 1.924], [10.046, 6.546, 9.873], [6.009, 4.228, 8.056], [1.128, 9.599, 2.495], [7.381, 6.784, 4.014], [6.112, 8.597, 0.505], [5.219, 8.839, 5.698], [5.869, 1.33, 2.122], [5.398, 8.05, 8.388], [1.988, 3.906, 3.746], [3.384, 0.494, 3.209], [9.743, 8.095, 4.278], [4.017, 5.309, 4.561], [5.073, 1.959, 8.53], [8.078, 1.851, 0.792], [1.632, 9.858, 5.404], [0.16, 3.922, 7.433], [1.761, 5.744, 0.324], [7.87, 6.183, 0.904], [6.851, 4.227, 2.597], [7.972, 8.32, 9.159], [7.424, 9.437, 4.548], [10.528, 7.123, 1.835], [10.312, 1.612, 9.83], [8.707, 9.528, 1.929], [6.704, 0.299, 6.869], [7.956, 7.739, 6.378], [8.187, 5.446, 8.805], [9.362, 4.049, 0.184], [8.191, 4.116, 6.543], [5.458, 7.058, 2.536], [3.671, 8.84, 1.456]], "Sc": [[5.355, 6.992, 4.612], [9.128, 7.355, 7.938], [7.305, 10.466, 1.157]], "Si": [[4.794, 7.758, 1.154], [9.044, 2.542, 10.163], [5.62, 0.537, 8.105], [1.69, 3.361, 7.292], [1.459, 9.449, 6.963], [1.018, 2.852, 4.511], [3.538, 4.152, 3.384], [6.27, 10.138, 5.469], [8.171, 7.998, 4.825], [6.459, 8.703, 9.411], [4.736, 1.319, 3.364], [7.599, 4.093, 8.043], [0.754, 6.958, 0.412], [5.15, 3.442, 9.231], [8.834, 5.544, 10.349], [1.263, 1.116, 9.277], [9.746, 4.42, 6.204], [3.08, 5.822, 5.9], [4.335, 8.537, 7.213]]}}, "run_times": ["a learned potential's quench at 7 K/ps in LAMMPS, 4 melts to a run, 4 runs (398 to 403 atoms): 3,181 to 3,207 s each on 4 vCPUs (AMD EPYC).", "a learned potential's quench of 6 small cells in LAMMPS (82 atoms): 179 s on 4 vCPUs (AMD EPYC).", "r²SCAN relaxation, 6 runs (77 to 82 atoms): 23 to 126 s each on 16 vCPUs (AMD EPYC, Intel Xeon).", "r²SCAN single point, 6 runs (77 to 82 atoms): 11 to 28 s each on 16 vCPUs (Intel Xeon).", "HSE06 single point, 6 runs (77 to 82 atoms): 21 to 34 s each on 16 vCPUs (Intel Xeon)."]}